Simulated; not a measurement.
{"series": "Wet etching by OH⁻, with 3 further water molecules: M(OH)₂(H₂O)–AsH₂", "what_changes": "the element M", "about": "These values are gathered from the members' own records, and the series may have further members that aren't given here. A pair of members is compared in the methods that have both. The methods disagree on it if two put it in opposite orders, each by more than any stated margin, and it's otherwise too close to tell if one is within that margin. Signs are counted likewise. A percentage is null where the mean size is within the margin. Agreement between methods doesn't show that they're right.", "quantities": [{"quantity": "the free-energy barrier at 25 °C, in kJ/mol, as the largest rise from the separate reactants, their complex or an intermediate", "methods_and_checks": ["Each cluster is a free molecule, whose name gives the bond that breaks after a dash, or as atoms 1 and 2 of its SMILES, and one step's rate isn't a film's etch rate. The functionals' values are def2-TZVPD single points by PySCF 2.15.1, in SMD water unless another continuum is named, on B3LYP-D4's structures, which a learned potential proposed, and with B3LYP-D4's vibrations. Any CCSD(T) is Psi4 1.11's DLPNO, with MP2's correction to the basis limit and ωB97M-V's solvation. The separate reactants are the cluster alone, and the etchant with its waters, each at 1 mol/L but for water, which is pure. Every method's barrier is along the path whose top is the lowest found by ωB97M-V, though it may start from a minimum beside that path, and every method's highest free energy is on that same path, which needn't be the lowest by the other methods. These calculations missed their check against measurements. ωB97M-V's barriers are 13 kJ/mol (17%) off on average for molecules in water, and order 49 of 53 clearly different pairs rightly, but its differences are about as far off as the measured ones are large. Against films' etch rates it's 27 kJ/mol (30%) off for Si, Ge and their compounds, and 44 (54%) too low for metals' oxides. It orders only 24 of 35 clear pairs of films rightly, and wrongly makes nitride faster than silica in dilute HF, and Ge slower than Si in H₂O₂.", "A metal starts with at most four neighbours here, fewer than it has in many solids, and so may react far more easily than its film. Its levels include its uptake of water, which is taken to be fast, so they aren't like for like with a nonmetal's. It can take up only the case's own few waters, which it shares with any second metal, so it may still have too few.", "Water's own path also runs in such a bath, so a barrier above water's doesn't mean that this etchant slows the step."], "members": [{"member": "Al(OH)₂(H₂O)–AsH₂", "note": "Hydrolysis.", "ωB97M-V": 21.5, "PBE0-D3(BJ)": 24.4, "r²SCAN-D4": 20.5, "LC-ωPBE-D3(BJ)": 27.7, "ωB97M-V in C-PCM": 20.9}, {"member": "Ga(OH)₂(H₂O)–AsH₂", "note": "Hydrolysis.", "ωB97M-V": 82.7, "PBE0-D3(BJ)": 82.3, "r²SCAN-D4": 80.9, "LC-ωPBE-D3(BJ)": 85.3, "CCSD(T)": 88.5, "ωB97M-V in C-PCM": 78.7}, {"member": "In(OH)₂(H₂O)–AsH₂", "note": "Hydrolysis.", "ωB97M-V": 110.5, "PBE0-D3(BJ)": 115.8, "r²SCAN-D4": 99.4, "LC-ωPBE-D3(BJ)": 107.7, "CCSD(T)": 113.6, "ωB97M-V in C-PCM": 110.3}], "agreement": {"margin": 4.0, "all methods": {"on_each_member's_sign": {"agree": 3, "disagree": 0}, "on_each_pair's_order": {"agree": 3, "disagree": 0}}, "PBE0-D3(BJ) against ωB97M-V": {"on_each_member's_sign": {"agree": 3, "disagree": 0}, "on_each_pair's_order": {"agree": 3, "disagree": 0}, "mean_difference": 2.6, "mean_absolute_difference_as_percent_of_the_mean_size": 4.0, "mean_absolute_difference_in_changes_between_members_as_percent_of_their_mean_size": 6.4}, "r²SCAN-D4 against ωB97M-V": {"on_each_member's_sign": {"agree": 3, "disagree": 0}, "on_each_pair's_order": {"agree": 3, "disagree": 0}, "mean_difference": -4.63, "mean_absolute_difference_as_percent_of_the_mean_size": 6.5, "mean_absolute_difference_in_changes_between_members_as_percent_of_their_mean_size": 11.3}, "LC-ωPBE-D3(BJ) against ωB97M-V": {"on_each_member's_sign": {"agree": 3, "disagree": 0}, "on_each_pair's_order": {"agree": 3, "disagree": 0}, "mean_difference": 2.0, "mean_absolute_difference_as_percent_of_the_mean_size": 5.4, "mean_absolute_difference_in_changes_between_members_as_percent_of_their_mean_size": 10.1}, "ωB97M-V in C-PCM against ωB97M-V": {"on_each_member's_sign": {"agree": 3, "disagree": 0}, "on_each_pair's_order": {"agree": 3, "disagree": 0}, "mean_difference": -1.6, "mean_absolute_difference_as_percent_of_the_mean_size": 2.2, "mean_absolute_difference_in_changes_between_members_as_percent_of_their_mean_size": 4.3}, "CCSD(T) against ωB97M-V": {"on_each_member's_sign": {"agree": 2, "disagree": 0}, "on_each_pair's_order": {"agree": 1, "disagree": 0}, "mean_difference": 4.45, "mean_absolute_difference_as_percent_of_the_mean_size": 4.6, "mean_absolute_difference_in_changes_between_members_as_percent_of_their_mean_size": 9.7}}}, {"quantity": "the path's highest free energy above the separate reactants at 25 °C, in kJ/mol", "methods_and_checks": ["Each cluster is a free molecule, whose name gives the bond that breaks after a dash, or as atoms 1 and 2 of its SMILES, and one step's rate isn't a film's etch rate. The functionals' values are def2-TZVPD single points by PySCF 2.15.1, in SMD water unless another continuum is named, on B3LYP-D4's structures, which a learned potential proposed, and with B3LYP-D4's vibrations. Any CCSD(T) is Psi4 1.11's DLPNO, with MP2's correction to the basis limit and ωB97M-V's solvation. The separate reactants are the cluster alone, and the etchant with its waters, each at 1 mol/L but for water, which is pure. Every method's barrier is along the path whose top is the lowest found by ωB97M-V, though it may start from a minimum beside that path, and every method's highest free energy is on that same path, which needn't be the lowest by the other methods. These calculations missed their check against measurements. ωB97M-V's barriers are 13 kJ/mol (17%) off on average for molecules in water, and order 49 of 53 clearly different pairs rightly, but its differences are about as far off as the measured ones are large. Against films' etch rates it's 27 kJ/mol (30%) off for Si, Ge and their compounds, and 44 (54%) too low for metals' oxides. It orders only 24 of 35 clear pairs of films rightly, and wrongly makes nitride faster than silica in dilute HF, and Ge slower than Si in H₂O₂.", "A metal starts with at most four neighbours here, fewer than it has in many solids, and so may react far more easily than its film. Its levels include its uptake of water, which is taken to be fast, so they aren't like for like with a nonmetal's. It can take up only the case's own few waters, which it shares with any second metal, so it may still have too few.", "Water's own path also runs in such a bath, so a barrier above water's doesn't mean that this etchant slows the step."], "members": [{"member": "Al(OH)₂(H₂O)–AsH₂", "ωB97M-V": -42.1, "PBE0-D3(BJ)": -39.7, "r²SCAN-D4": -47.0, "LC-ωPBE-D3(BJ)": -30.0, "ωB97M-V in C-PCM": -63.4}, {"member": "Ga(OH)₂(H₂O)–AsH₂", "ωB97M-V": 36.5, "PBE0-D3(BJ)": 34.8, "r²SCAN-D4": 28.8, "LC-ωPBE-D3(BJ)": 43.4, "CCSD(T)": 42.4, "ωB97M-V in C-PCM": 11.3}, {"member": "In(OH)₂(H₂O)–AsH₂", "ωB97M-V": 74.5, "PBE0-D3(BJ)": 77.6, "r²SCAN-D4": 57.1, "LC-ωPBE-D3(BJ)": 75.0, "CCSD(T)": 76.7, "ωB97M-V in C-PCM": 50.0}], "agreement": {"margin": 4.0, "all methods": {"on_each_member's_sign": {"agree": 3, "disagree": 0}, "on_each_pair's_order": {"agree": 3, "disagree": 0}}, "PBE0-D3(BJ) against ωB97M-V": {"on_each_member's_sign": {"agree": 3, "disagree": 0}, "on_each_pair's_order": {"agree": 3, "disagree": 0}, "mean_difference": 1.27, "mean_absolute_difference_as_percent_of_the_mean_size": 4.7, "mean_absolute_difference_in_changes_between_members_as_percent_of_their_mean_size": 4.1}, "r²SCAN-D4 against ωB97M-V": {"on_each_member's_sign": {"agree": 3, "disagree": 0}, "on_each_pair's_order": {"agree": 3, "disagree": 0}, "mean_difference": -10.0, "mean_absolute_difference_as_percent_of_the_mean_size": 19.6, "mean_absolute_difference_in_changes_between_members_as_percent_of_their_mean_size": 10.7}, "LC-ωPBE-D3(BJ) against ωB97M-V": {"on_each_member's_sign": {"agree": 3, "disagree": 0}, "on_each_pair's_order": {"agree": 3, "disagree": 0}, "mean_difference": 6.5, "mean_absolute_difference_as_percent_of_the_mean_size": 12.7, "mean_absolute_difference_in_changes_between_members_as_percent_of_their_mean_size": 9.9}, "ωB97M-V in C-PCM against ωB97M-V": {"on_each_member's_sign": {"agree": 3, "disagree": 0}, "on_each_pair's_order": {"agree": 3, "disagree": 0}, "mean_difference": -23.7, "mean_absolute_difference_as_percent_of_the_mean_size": 46.4, "mean_absolute_difference_in_changes_between_members_as_percent_of_their_mean_size": 3.3}, "CCSD(T) against ωB97M-V": {"on_each_member's_sign": {"agree": 2, "disagree": 0}, "on_each_pair's_order": {"agree": 1, "disagree": 0}, "mean_difference": 4.05, "mean_absolute_difference_as_percent_of_the_mean_size": 7.3, "mean_absolute_difference_in_changes_between_members_as_percent_of_their_mean_size": 9.7}}}]}